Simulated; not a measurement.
{"property": "nucleation of a metal on a surface: a small cluster, flat against heaped", "metal": "Co", "atoms": 6, "substrate": "bare monoclinic ZrO₂(-111)", "series": ["Co clusters on bare monoclinic ZrO₂(-111), by the number of atoms", "Clusters of 6 atoms on bare monoclinic ZrO₂(-111), by the metal", "Clusters of 6 Co atoms, by the substrate"], "slab": "The slab was cut from the bulk crystal, with 3 trilayers, of which the lowest is held. Its back is bare and relaxed. Its cell has 108 atoms.", "method": "Plane-wave PAW DFT, with a dipole correction, a 2×2 k-mesh and 0.03 eV of Gaussian smearing, from which the energies are extrapolated to none. r²SCAN+rVV10 (cutoff 570 eV) chose the structures. PBEsol (510 eV) and rev-vdW-DF2 (510 eV) relaxed those again wherever they give a value, with no wider search. All are on r²SCAN+rVV10's lattice. HSE06+D3(BJ) (510 eV) gives single points on r²SCAN+rVV10's structures. In the DFT code each final energy had a search for lower electronic states with collinear spins, which doesn't try every magnetic order. There is no spin–orbit, zero-point or thermal term, and no vibrations were calculated. The free atom is in each method's lowest state, which needn't be the real atom's.", "search": "The learned potentials PET-MAD-S v1.6.0 and PET-OMat-S v1.0.0 (with D3) and a third one relaxed 510 random, grown and altered starts, and any that split or came within 4.3 Å of its periodic image was dropped. r²SCAN+rVV10 at 450 eV on a 1×1 k-mesh shifted off Γ began to relax 25 of their low structures, and went on with 9, of which 3 had the full settings. A potential also chose some of the relaxations' steps, but every structure here ends on DFT's own forces (at most 0.06 eV/Å, or 0.08 in the other relaxed methods).", "definitions": "A cluster is heaped if an atom sits on top of others, or stands over 1.2 Å above one and clearly further from the slab, so an upright one counts. Any other is called flat, and can be tilted, puckered or even three-dimensional. Either may be a saddle. One under which a bond of the slab has parted counts apart, as reacted. Reactions, alloying and defects weren't searched for. But for their difference, the energies are of the lower of flat and heaped, and a positive binding is a gain.", "known_errors": "This method missed our own marks against measurements. In r²SCAN+rVV10, dimers' binding on metals had a median error of 47% (0.09 eV; always guessing the measured median gives 34%), too strong in 6 of 14, with the right sign in 10 of 11 changes over 0.1 eV. Lone atoms' binding, nearly all on metals, had a median error of 26% (0.53 eV; always guessing the measured median gives 15%), too strong in 21 of 26, with the right sign in 48 of 62 changes over 0.1 eV. Whether the flat cluster of six is the lower gave the observed wetting in 50 of 59 pairs, and wrongly said 'wets' in 9 and 'does not wet' in 0, while guessing that metals alone are wetted gets 50. No nitride, silica or passivated face was among these. A search of twice the effort from another seed, on 25 random pairs of this sort, ended over 0.1 eV lower for 8 of 129 structures and as much higher for 1 (by at most 1.2 eV, or 11% of that one's binding against free atoms). It found 6 forms that the first hadn't, and missed 3. With a denser mesh (and a metal one layer thicker) or a wider sheet, the binding per atom of 12 clusters of four against free atoms moved by at most 0.09 eV (2%). Heaped less flat moved by at most 0.11 eV (10% of its mean size), but for one case whose new search missed the lowest heap, by 2.0 eV.", "doubts": ["Some of these results are doubtful; see the notes after them."], "note": "Its flat form's atoms differ in height by 1.0 Å, so that form isn't a level layer.", "energies_eV": {"heaped less flat, for the whole cluster (positive if flat is lower)": {"r²SCAN+rVV10": -0.25, "PBEsol": -0.52, "rev-vdW-DF2": -0.31, "HSE06+D3(BJ)": -0.38}, "binding per atom, against lone adatoms": {"r²SCAN+rVV10": 1.24, "PBEsol": 1.87, "rev-vdW-DF2": 1.66, "HSE06+D3(BJ)": 0.97}, "binding of the last atom, against a lone adatom": {"r²SCAN+rVV10": 1.83, "PBEsol": 2.22, "rev-vdW-DF2": 1.88}, "energy per atom over the bulk metal": {"r²SCAN+rVV10": 1.59, "PBEsol": 1.82, "rev-vdW-DF2": 1.72}, "binding per atom, against free atoms": {"r²SCAN+rVV10": 3.3, "PBEsol": 4.0, "rev-vdW-DF2": 3.45, "HSE06+D3(BJ)": 2.5}, "binding against two clusters, of 4 and 2 atoms": {"r²SCAN+rVV10": 2.05, "PBEsol": 2.6, "rev-vdW-DF2": 2.18, "HSE06+D3(BJ)": 1.41}, "binding against two clusters, of 3 and 3 atoms": {"r²SCAN+rVV10": 1.94, "PBEsol": 2.46, "rev-vdW-DF2": 2.16}}, "agreement_on_the_sign": {"heaped less flat, for the whole cluster (positive if flat is lower)": "all 4 methods agree", "binding per atom, against lone adatoms": "all 4 methods agree"}, "structures_in_r²SCAN+rVV10": {"surface_cell_ang": [[11.97, 0.0], [-4.98, 11.11]], "flat": {"shape": "three-dimensional", "raised_atoms": 0, "distances_between_neighbours_ang": [2.25, 2.27, 2.29, 2.29, 2.33, 2.34, 2.38, 2.48, 2.49], "each_atom's_nearest_in_the_slab_ang": ["O 2.42", "O 1.93, O 2.08", "Zr 2.88, O 3.29", "O 1.98", "O 1.89", "O 1.95"], "heights_over_the_clean_slab's_highest_atom_but_H_ang": [1.24, 0.56, 1.54, 0.93, 1.51, 0.99], "largest_move_of_a_slab_atom_but_H_ang": 0.51, "bader_charge_e": 0.56, "atoms'_Hirshfeld_moments_muB": [2.1, 2.0, 2.1, 1.8, 2.1, 2.1], "moment_of_the_cell_muB": 12.0, "highest_filled_and_lowest_empty_level_on_the_mesh_from_the_vacuum_eV": [-4.26, -3.45], "binding_within_the_cluster_lifted_off_and_frozen_eV": 12.08, "binding_of_that_frozen_cluster_to_the_slab_eV": 7.47, "distance_to_its_periodic_image_ang": 7.7, "atoms_from_its_middle_ang": ["Co 0.51 1.37 0.11", "Co -1.82 1.83 -0.57", "Co -1.24 -0.15 0.42", "Co 0.83 -0.88 -0.20", "Co 2.71 0.23 0.38", "Co -0.99 -2.40 -0.14"], "nearest_slab_atoms_ang": ["O 3.96 0.12 -1.03", "O -1.81 3.69 -1.09", "O -2.32 -3.46 -1.08", "O 1.40 -0.93 -2.10", "O -1.99 1.40 -2.59", "O 1.21 3.01 -1.53", "Zr 2.31 1.10 -2.06", "Zr -0.60 3.01 -2.68", "Zr -0.78 -0.44 -2.41", "Zr -3.95 0.72 -2.29", "O 0.52 -4.56 -1.58", "O -0.35 -2.50 -3.08", "Zr 1.75 -2.98 -2.25", "O -4.52 2.86 -1.66", "O -2.75 -1.05 -2.36", "Zr -1.29 -4.43 -2.64", "O 0.48 1.18 -3.25"]}, "heaped": {"shape": "three-dimensional", "raised_atoms": 1, "distances_between_neighbours_ang": [2.23, 2.25, 2.29, 2.36, 2.44, 2.46, 2.53, 2.54, 2.54, 2.68], "each_atom's_nearest_in_the_slab_ang": ["Zr 2.96", "O 1.91", "O 1.95, O 2.12", "O 1.92", "O 1.99", "O 2.13, O 2.21"], "heights_over_the_clean_slab's_highest_atom_but_H_ang": [1.7, 1.08, 0.55, 1.05, 0.95, 0.85], "largest_move_of_a_slab_atom_but_H_ang": 0.4, "bader_charge_e": 0.69, "atoms'_Hirshfeld_moments_muB": [2.2, 2.0, 2.0, 2.0, 1.9, 1.9], "moment_of_the_cell_muB": 12.0, "highest_filled_and_lowest_empty_level_on_the_mesh_from_the_vacuum_eV": [-4.27, -3.23], "binding_within_the_cluster_lifted_off_and_frozen_eV": 12.32, "binding_of_that_frozen_cluster_to_the_slab_eV": 7.48, "distance_to_its_periodic_image_ang": 8.0, "atoms_from_its_middle_ang": ["Co -0.11 0.06 0.67", "Co 1.87 -0.75 0.05", "Co -0.95 1.80 -0.48", "Co -0.22 -2.21 0.02", "Co 1.55 1.68 -0.08", "Co -2.14 -0.58 -0.18"], "nearest_slab_atoms_ang": ["O 2.64 -1.04 -1.67", "O -1.14 -3.55 -0.99", "O -0.66 3.67 -0.99", "O 2.39 2.98 -1.33", "O -0.80 1.37 -2.56", "O -3.90 -0.87 -1.35", "O -1.59 -1.08 -2.26", "Zr -2.80 0.79 -2.24", "Zr 0.39 -0.46 -2.20", "Zr 3.58 0.97 -1.86", "Zr 0.58 2.95 -2.54", "O -3.35 2.86 -1.60", "Zr -2.81 -2.76 -1.97", "O 1.70 1.07 -3.11", "O 0.89 -2.50 -2.94", "Zr 2.98 -3.03 -2.19", "Zr -0.08 -4.45 -2.53"]}}, "states_in_HSE06+D3(BJ)": {"flat": {"moment_of_the_cell_muB": 12.0, "highest_filled_and_lowest_empty_level_on_the_mesh_from_the_vacuum_eV": [-4.54, -2.97]}, "heaped": {"moment_of_the_cell_muB": 12.0, "highest_filled_and_lowest_empty_level_on_the_mesh_from_the_vacuum_eV": [-4.51, -2.66]}, "clean slab": {"band_edges_from_the_vacuum_on_a_2x2_mesh_through_Gamma_eV": [-7.54, -2.34]}, "D3's_part_of_heaped_less_flat_which_can_jump_with_coordination_eV": 0.02}, "lone_adatom": {"binding_against_the_free_atom_eV": {"r²SCAN+rVV10": 2.06, "PBEsol": 2.12, "rev-vdW-DF2": 1.79, "HSE06+D3(BJ)": 1.53}, "in_r²SCAN+rVV10": {"each_atom's_nearest_in_the_slab_ang": ["O 1.92"], "heights_over_the_clean_slab's_highest_atom_but_H_ang": [0.76], "largest_move_of_a_slab_atom_but_H_ang": 0.19, "bader_charge_e": 0.2, "atoms'_Hirshfeld_moments_muB": [2.7], "moment_of_the_cell_muB": 3.0, "highest_filled_and_lowest_empty_level_on_the_mesh_from_the_vacuum_eV": [-4.47, -2.85]}}, "free_atom's_unpaired_electrons": {"r²SCAN+rVV10": 3.0, "PBEsol": 3.0, "rev-vdW-DF2": 3.0, "HSE06+D3(BJ)": 3.0}, "bulk_metal_cohesive_energy_eV": {"r²SCAN+rVV10": 4.89, "PBEsol": 5.82, "rev-vdW-DF2": 5.17}, "fcc_Co_over_the_hcp_that_is_the_reference_eV": {"r²SCAN+rVV10": -0.04, "PBEsol": 0.02, "rev-vdW-DF2": 0.02}, "clean_slab_in_r²SCAN+rVV10": {"band_edges_from_the_vacuum_on_a_2x2_mesh_through_Gamma_eV": [-6.85, -2.73]}, "other_runs": "Those of the lone adatom, the clean slab and the other references are in this pair's record of two atoms, and each smaller cluster's in its own.", "notes_on_the_results": {"doubts": ["With 1 Co a reacted structure lies lower in r²SCAN+rVV10, so the intact ones that the energies use are only metastable.", "The program questioned the state or energy of the flat cluster in HSE06+D3(BJ) (dispersion_reference_change) and the heaped cluster in HSE06+D3(BJ) (dispersion_reference_change)."]}, "run_times": ["relaxations with a learned potential, and not DFT, 5 runs (114 atoms): 1 to 31 s each on one shared H100.", "search for a cluster's structures on the learned potential PET-MAD-S v1.6.0 (114 atoms): 901 s on 8 vCPUs (AMD EPYC).", "search for a cluster's structures on the learned potential PET-OMat-S v1.0.0 (114 atoms): 883 s on 8 vCPUs (AMD EPYC).", "r²SCAN+rVV10 points of a first look at a cluster, in the DFT code, 8 runs (114 atoms): 176 to 805 s each on 8 vCPUs (AMD EPYC, AMD EPYC 9755, Intel Xeon).", "r²SCAN+rVV10 points of a first look at a cluster (first steps chosen on PET-OMat-S v1.0.0, corrected to them), in the DFT code, 9 runs (114 atoms): 324 to 904 s each on 8 vCPUs (AMD EPYC, AMD EPYC 9755, Intel Xeon).", "r²SCAN+rVV10 points of a first look at a cluster (first steps chosen on PET-MAD-S v1.6.0, corrected to them), in the DFT code, 8 runs (114 atoms): 302 to 1,477 s each on 8 vCPUs (AMD EPYC, AMD EPYC 9755, Intel Xeon).", "r²SCAN+rVV10 points that relax a cluster, in the DFT code, 3 runs (114 atoms): 683 to 2,084 s each on 8 vCPUs (AMD EPYC, Intel Xeon).", "r²SCAN+rVV10 points that relax a cluster (first steps chosen on PET-OMat-S v1.0.0, corrected to them), in the DFT code, 5 runs (114 atoms): 371 to 992 s each on 8 vCPUs (AMD EPYC, Intel Xeon).", "r²SCAN+rVV10 points that relax a cluster (first steps chosen on PET-MAD-S v1.6.0, corrected to them), in the DFT code (114 atoms): 4,089 s on 8 vCPUs (Intel Xeon).", "r²SCAN+rVV10 points that relax a cluster, with the search for lower states, in the DFT code, 2 runs (114 atoms): 3,553 to 3,880 s each on 16 vCPUs (AMD EPYC, Intel Xeon).", "r²SCAN+rVV10 points that relax a cluster, with the search for lower states (first steps chosen on PET-OMat-S v1.0.0, corrected to them), in the DFT code (114 atoms): 1,748 s on 16 vCPUs (AMD EPYC).", "PBEsol points that relax a cluster, with the search for lower states, in the DFT code, 2 runs (114 atoms): 1,221 to 1,941 s each on 16 vCPUs (AMD EPYC, Intel Xeon).", "rev-vdW-DF2 points that relax a cluster, with the search for lower states, in the DFT code, 2 runs (114 atoms): 1,285 to 1,995 s each on 16 vCPUs (AMD EPYC).", "HSE06+D3(BJ) single point of a cluster on its slab, with the search for lower states, in the DFT code, 2 runs (114 atoms): 253 to 469 s each on one H100.", "r²SCAN+rVV10 single points of a cluster lifted off its slab, with the search for lower states, in the DFT code, 2 runs (6 atoms): 1,484 to 1,584 s each on 8 vCPUs (AMD EPYC 9755)."]}